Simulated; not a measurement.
{"material": "P-43m Cu₃TaSe₄(110) on P-42₁m AgYTe₂(100)", "family": "junctions of semiconductors and insulators", "design": {"substrate": "AgYTe2", "film": "Cu3TaSe4", "fit": 1}, "method": "One abrupt interface between two stoichiometric slabs in vacuum, at 0 K, with the film strained to the substrate. Indices are on the axes of each space group's standard setting. Each crystal was relaxed beforehand in r²SCAN+rVV10 in VASP. The learned potential PET-MAD ranked its faces and endings, and with D3 chose the arrangement, and but for magnetic metals and some other magnets set the film's thinning and inner displacements and each slab's far face, which DFT holds as they are. r²SCAN+rVV10 in our DFT code (PAW, 480 eV, dipole correction) relaxed up to 6 Å on each side of the interface, and the same atoms of each slab alone, for up to three pairs of endings. The values are those of the pair with the highest work of separation less the cost of its two cuts, which is the potential's less what the bare slabs gain in DFT. That pair's bare film is then compared, by its shape, with a table, made once beforehand, of the substrates that this library's calculations relaxed for the same cut of its face. Here the most like of them lies clearly above the lowest in a cell that tiles this one, of those with no more paired anions. So the film is also started from that lowest slab, strained to fit, and relaxed and run in the same way as the search's. It ends 0.13 J/m² lower, so the work of separation, the film's bare levels and the dipole are that film's. The field that carries the film's band edges to the interface in the joined cell is still fitted with the search's own film. Band edges are those of the unstrained bulk crystals in HSE06, plus any spin–orbit shift, lined up by the atoms' potentials in each slab's middle, and followed to the interface along any field there. The spin–orbit shifts of AgYTe₂ and Cu₃TaSe₄ are from r²SCAN in VASP.", "check_against_measurements": {"summary": "The valence offsets were compared with published measurements on 103 pairs, whatever face was measured, and the conduction offsets on 40, many of them derived from measured gaps. They were 0.91 and 0.93 eV off (root mean square). Half of the valence offsets were within 0.38 eV, but 19 missed by over 1 eV, and the worst by 3.9 eV. Sorted afterwards, those with a face that is said to be made neutral by a partly filled plane, or with a warning of a field, did no better than predicting no change, and those with a gap of over 6 eV were about 1.2 eV off. The work and the dipole are unchecked. About a fifth of the library was added after this comparison: most of its magnets, ordered alloys and semimetals, every crystal of over 24 atoms, and those with Pr, Nd or a noble gas.", "properties": {"valence offset": {"bar": "missed, with a mean error in a change of 0.92 eV, against a bar of 0.35 and 1.76 for predicting no change", "least_change_taken_as_resolved": "0.95 eV"}, "conduction offset": {"bar": "missed, with a mean error in a change of 0.70 eV, against a bar of 0.35 and 1.42 for predicting no change", "least_change_taken_as_resolved": "0.95 eV"}}}, "warnings": ["Nothing tests how far the two crystals would react in time, or whether this interface could be grown. Other faces, endings or oxygen contents can give very different values."], "caution": "Some of these results are doubtful; see the notes after them.", "substrate": {"formula": "AgYTe2", "space_group": "P-42_1m", "lattice_lengths_A": [7.124, 7.124, 4.634], "face": "(100)", "cells_in_the_ending": 1, "outer_planes_before_relaxing": "Te, AgY at 1.4 Å, Te at 2.9 Å", "on_the_relaxed_bare_face": "each element's outermost atom lies at a depth of 0.0 Å for Te, 1.6 Å for Y and 2.1 Å for Ag", "hse06_gap_eV": 1.42, "r2scan_rvv10_gap_without_spin_orbit_coupling_eV": 1.08, "spin_orbit_coupling_included": true, "bare_ionisation_energy_eV": 5.85, "bare_electron_affinity_eV": 4.43}, "film": {"formula": "Cu3TaSe4", "space_group": "P-43m", "lattice_lengths_A": [5.619, 5.619, 5.619], "face": "(110)", "cells_in_the_ending": 1, "outer_planes_before_relaxing": "CuSe, CuTaSe₂ at 2.0 Å (the cut goes through a plane of Cu₂Se₂, and leaves it partly filled, with CuSe)", "on_the_relaxed_bare_face": "each element's outermost atom lies at a depth of 0.0 Å for Se, 1.9 Å for Ta and 1.9 Å for Cu", "note": "The lattice lengths are the unstrained crystal's, and the bare levels the strained film's.", "hse06_gap_eV": 2.39, "r2scan_rvv10_gap_without_spin_orbit_coupling_eV": 1.74, "spin_orbit_coupling_included": true, "bare_ionisation_energy_eV": 7.17, "bare_electron_affinity_eV": 4.78}, "fit": "3 cells of Cu₃TaSe₄(110) on 4 of AgYTe₂(100), with [1-11] along [001], in 132.1 Å² and 232 atoms; the film is strained by +3.5% and −4.8% in the plane and +1.0% along its normal", "values": {"valence_offset_eV": -0.02, "conduction_offset_eV": 0.95, "work_of_separation_J_per_m2": 0.41, "shortest_distance_across_A": 2.5, "interface_dipole_eV": null, "alignment": "between types I and II, as the two valence edges are nearly level"}, "standard_errors": {}, "definitions": {"valence_offset_eV": "The film's valence edge less the substrate's.", "conduction_offset_eV": "The film's conduction edge less the substrate's.", "work_of_separation_J_per_m2": "The energy to part the interface into two relaxed slabs, with the film still strained.", "shortest_distance_across_A": "The shortest distance between an atom of the substrate and one of the film.", "interface_dipole_eV": "How far joining raises the film's levels against the substrate's, from where a common vacuum level puts them."}, "search": ["the learned potential PET-MAD, with D3's dispersion, relaxed 32 placings, and has a work of separation of 0.57 J/m² for this one, against its own bare slabs", "AgYTe₂ ends, before relaxing and in one cell of its face, in Te, AgY at 1.4 Å, Te at 2.9 Å", "Cu₃TaSe₄ ends, before relaxing and in one cell of its face, in CuSe, CuTaSe₂ at 2.0 Å (the cut goes through a plane of Cu₂Se₂, and leaves it partly filled, with CuSe)"], "other_endings": [], "bonding": "shortest distance across 2.50 Å (Cu–Te, the film's atom first); contacts within 1.17 times their covalent radii and 0.7 Å of both atoms' shortest: Cu–Te 3.8 per nm² at 2.50–2.67 Å, Cu–Ag 1.5 per nm² at 2.76–2.82 Å, Se–Y 2.3 per nm² at 2.89–2.99 Å, Cu–Y 0.8 per nm² at 3.15 Å", "structure": {"cell_A": [[9.267, 0.0, 0.0], [0.0, 14.249, 0.0], [0.0, 0.0, 60.48]], "symbols": "Te Ag Y Te Te Ag Y Te Te Ag Y Te Te Ag Y Te Te Ag Y Te Te Ag Y Te Te Ag Y Te Te Ag Y Te Te Ag Y Te Te Ag Y Te Te Ag Y Te Te Ag Y Te Te Ag Y Te Te Ag Y Te Te Ag Y Te Te Ag Y Te Te Ag Y Te Te Ag Y Te Te Ag Y Te Te Ag Y Te Te Ag Y Te Te Ag Y Te Te Ag Y Te Te Ag Y Te Te Ag Y Te Te Ag Y Te Te Ag Y Te Te Ag Y Te Se Cu Cu Ta Se Se Se Cu Cu Se Cu Ta Se Se Se Cu Cu Se Cu Ta Se Se Se Cu Cu Se Cu Ta Se Se Se Cu Cu Se Cu Ta Se Se Cu Se Se Cu Cu Ta Se Se Se Cu Cu Se Cu Ta Se Se Se Cu Cu Se Cu Ta Se Se Se Cu Cu Se Cu Ta Se Se Se Cu Cu Se Cu Ta Se Se Cu Se Se Cu Cu Ta Se Se Se Cu Cu Se Cu Ta Se Se Se Cu Cu Se Cu Ta Se Se Se Cu Cu Se Cu Ta Se Se Se Cu Cu Se Cu Ta Se Se Cu Se", "substrate_atoms": 112, "positions_from_the_learned_potential_A": [[3.52, 2.34, 7.4], [8.44, 0.66, 9.52], [1.19, 3.38, 8.99], [3.51, 5.1, 10.34], [1.3, 1.52, 11.29], [9.22, 3.66, 12.65], [3.66, 14.2, 12.65], [1.32, 5.68, 14.08], [3.31, 2.12, 14.76], [0.0, 0.0, 16.2], [0.94, 3.56, 16.2], [3.31, 5.0, 17.64], [1.32, 1.44, 18.32], [0.0, 3.56, 19.76], [3.7, 0.0, 19.76], [1.32, 5.68, 21.2], [3.31, 2.12, 21.88], [0.0, 0.0, 23.32], [0.94, 3.56, 23.32], [3.31, 5.0, 24.77], [1.32, 1.44, 25.44], [0.04, 3.58, 26.82], [3.7, 14.22, 26.87], [1.29, 5.72, 28.23], [3.35, 2.03, 29.08], [9.15, 14.21, 30.07], [1.0, 3.69, 30.31], [3.36, 4.9, 31.67], [3.52, 9.46, 7.4], [8.44, 7.78, 9.52], [1.19, 10.5, 8.99], [3.51, 12.23, 10.34], [1.3, 8.65, 11.29], [9.22, 10.79, 12.65], [3.66, 7.07, 12.65], [1.32, 12.81, 14.08], [3.31, 9.24, 14.76], [0.0, 7.12, 16.2], [0.94, 10.69, 16.2], [3.31, 12.13, 17.64], [1.32, 8.57, 18.32], [0.0, 10.69, 19.76], [3.7, 7.12, 19.76], [1.32, 12.81, 21.2], [3.31, 9.24, 21.88], [0.0, 7.12, 23.32], [0.94, 10.69, 23.32], [3.31, 12.13, 24.77], [1.32, 8.57, 25.44], [0.02, 10.67, 26.78], [3.69, 7.22, 26.9], [1.34, 12.67, 28.3], [3.48, 9.34, 29.25], [8.73, 6.87, 30.16], [0.81, 10.88, 30.8], [3.46, 11.91, 31.98], [8.16, 2.34, 7.4], [3.8, 0.66, 9.52], [5.83, 3.38, 8.99], [8.15, 5.1, 10.34], [5.93, 1.52, 11.29], [4.59, 3.66, 12.65], [8.29, 14.2, 12.65], [5.96, 5.68, 14.08], [7.94, 2.12, 14.76], [4.63, 0.0, 16.2], [5.57, 3.56, 16.2], [7.94, 5.0, 17.64], [5.96, 1.44, 18.32], [4.63, 3.56, 19.76], [8.33, 0.0, 19.76], [5.96, 5.68, 21.2], [7.94, 2.12, 21.88], [4.63, 0.0, 23.32], [5.57, 3.56, 23.32], [7.94, 5.0, 24.77], [5.96, 1.44, 25.44], [4.62, 3.5, 26.86], [8.33, 14.22, 26.86], [5.97, 5.57, 28.25], [7.99, 2.17, 28.98], [4.24, 13.9, 30.23], [5.66, 3.52, 30.52], [8.04, 4.98, 32.07], [8.16, 9.46, 7.4], [3.8, 7.78, 9.52], [5.83, 10.5, 8.99], [8.15, 12.23, 10.34], [5.93, 8.65, 11.29], [4.59, 10.79, 12.65], [8.29, 7.07, 12.65], [5.96, 12.81, 14.08], [7.94, 9.24, 14.76], [4.63, 7.12, 16.2], [5.57, 10.69, 16.2], [7.94, 12.13, 17.64], [5.96, 8.57, 18.32], [4.63, 10.69, 19.76], [8.33, 7.12, 19.76], [5.96, 12.81, 21.2], [7.94, 9.24, 21.88], [4.63, 7.12, 23.32], [5.57, 10.69, 23.32], [7.94, 12.13, 24.77], [5.96, 8.57, 25.44], [4.6, 10.62, 26.92], [8.27, 7.16, 26.83], [5.99, 12.73, 28.31], [8.07, 9.32, 28.96], [4.2, 6.84, 30.0], [5.99, 10.85, 30.71], [8.07, 12.83, 32.11], [4.89, 2.15, 53.08], [3.97, 0.08, 52.64], [7.36, 12.87, 51.06], [5.83, 1.0, 51.11], [4.92, 12.92, 51.03], [8.24, 0.91, 51.05], [8.08, 4.51, 49.04], [7.44, 2.13, 49.1], [4.31, 14.08, 49.0], [5.02, 2.15, 49.1], [1.25, 1.02, 47.05], [8.89, 3.36, 47.05], [8.11, 1.04, 47.05], [5.16, 12.84, 47.05], [5.0, 2.14, 45.03], [4.32, 14.04, 45.08], [7.41, 2.17, 45.0], [8.09, 4.52, 45.05], [7.42, 12.89, 43.04], [5.8, 0.98, 43.03], [5.02, 12.92, 43.03], [8.25, 0.97, 43.04], [8.09, 4.52, 41.02], [7.41, 2.17, 41.07], [4.32, 14.04, 40.99], [5.0, 2.14, 41.04], [1.25, 1.02, 39.03], [8.89, 3.36, 39.02], [8.11, 1.04, 39.02], [5.16, 12.84, 39.02], [4.98, 2.17, 36.91], [4.33, 14.08, 37.07], [7.4, 2.18, 37.0], [8.09, 4.52, 37.03], [7.61, 12.97, 34.71], [5.91, 1.0, 34.97], [5.15, 12.94, 35.07], [8.3, 1.06, 35.04], [4.45, 13.94, 33.02], [4.98, 1.99, 32.91], [1.8, 6.9, 53.08], [0.88, 4.83, 52.64], [4.27, 3.37, 51.06], [2.74, 5.75, 51.11], [1.83, 3.42, 51.03], [5.15, 5.65, 51.05], [4.99, 9.26, 49.04], [4.36, 6.88, 49.1], [1.22, 4.58, 49.0], [1.93, 6.9, 49.1], [7.42, 5.77, 47.05], [5.8, 8.11, 47.05], [5.02, 5.79, 47.05], [2.07, 3.35, 47.05], [1.91, 6.89, 45.03], [1.23, 4.54, 45.08], [4.32, 6.92, 45.0], [5.0, 9.27, 45.05], [4.33, 3.4, 43.04], [2.71, 5.73, 43.03], [1.93, 3.42, 43.03], [5.16, 5.72, 43.04], [5.0, 9.27, 41.02], [4.32, 6.91, 41.07], [1.23, 4.54, 40.99], [1.91, 6.89, 41.04], [7.42, 5.77, 39.03], [5.8, 8.11, 39.02], [5.02, 5.79, 39.02], [2.07, 3.35, 39.02], [2.06, 6.8, 37.16], [1.25, 4.52, 37.01], [4.47, 6.86, 36.96], [4.97, 9.27, 37.04], [4.25, 3.4, 34.94], [2.82, 5.88, 35.01], [1.81, 3.62, 34.84], [5.22, 5.66, 35.02], [1.1, 5.15, 33.05], [2.01, 7.47, 33.3], [7.98, 11.65, 53.08], [7.06, 9.58, 52.64], [1.18, 8.12, 51.06], [8.92, 10.5, 51.11], [8.01, 8.17, 51.03], [2.06, 10.4, 51.05], [1.9, 14.01, 49.04], [1.27, 11.63, 49.1], [7.4, 9.33, 49.0], [8.11, 11.65, 49.1], [4.33, 10.52, 47.05], [2.71, 12.86, 47.05], [1.93, 10.54, 47.05], [8.25, 8.1, 47.05], [8.09, 11.64, 45.03], [7.41, 9.29, 45.08], [1.23, 11.67, 45.0], [1.91, 14.02, 45.05], [1.25, 8.14, 43.04], [8.89, 10.48, 43.03], [8.11, 8.17, 43.03], [2.07, 10.47, 43.04], [1.91, 14.02, 41.02], [1.23, 11.66, 41.07], [7.41, 9.29, 40.99], [8.09, 11.64, 41.04], [4.33, 10.52, 39.03], [2.71, 12.86, 39.02], [1.93, 10.54, 39.02], [8.25, 8.1, 39.02], [8.02, 11.63, 36.66], [7.37, 9.38, 37.14], [1.13, 11.65, 36.95], [1.9, 14.0, 37.02], [1.29, 8.25, 35.48], [8.77, 10.18, 34.82], [8.18, 7.89, 35.43], [1.89, 10.51, 34.96], [8.84, 7.31, 33.01], [8.05, 9.5, 32.41]], "relaxed_positions_A": [[3.52, 2.34, 7.4], [8.44, 0.66, 9.52], [1.19, 3.38, 8.99], [3.51, 5.1, 10.34], [1.3, 1.52, 11.29], [9.22, 3.66, 12.65], [3.66, 14.2, 12.65], [1.32, 5.68, 14.08], [3.31, 2.12, 14.76], [0.0, 0.0, 16.2], [0.94, 3.56, 16.2], [3.31, 5.0, 17.64], [1.32, 1.44, 18.32], [0.0, 3.56, 19.76], [3.7, 0.0, 19.76], [1.32, 5.68, 21.2], [3.31, 2.12, 21.88], [0.0, 0.0, 23.32], [0.94, 3.56, 23.32], [3.31, 5.0, 24.77], [1.32, 1.44, 25.44], [-0.01, 3.53, 26.84], [3.72, 14.19, 26.9], [1.27, 5.68, 28.2], [3.33, 1.99, 29.08], [9.2, 14.2, 30.14], [1.0, 3.67, 30.3], [3.33, 4.92, 31.63], [3.52, 9.46, 7.4], [8.44, 7.78, 9.52], [1.19, 10.5, 8.99], [3.51, 12.23, 10.34], [1.3, 8.65, 11.29], [9.22, 10.79, 12.65], [3.66, 7.07, 12.65], [1.32, 12.81, 14.08], [3.31, 9.24, 14.76], [0.0, 7.12, 16.2], [0.94, 10.69, 16.2], [3.31, 12.13, 17.64], [1.32, 8.57, 18.32], [0.0, 10.69, 19.76], [3.7, 7.12, 19.76], [1.32, 12.81, 21.2], [3.31, 9.24, 21.88], [0.0, 7.12, 23.32], [0.94, 10.69, 23.32], [3.31, 12.13, 24.77], [1.32, 8.57, 25.44], [-0.0, 10.65, 26.78], [3.69, 7.21, 26.93], [1.33, 12.63, 28.33], [3.46, 9.31, 29.26], [8.67, 6.77, 30.11], [0.83, 10.79, 30.85], [3.48, 11.92, 32.0], [8.16, 2.34, 7.4], [3.8, 0.66, 9.52], [5.83, 3.38, 8.99], [8.15, 5.1, 10.34], [5.93, 1.52, 11.29], [4.59, 3.66, 12.65], [8.29, 14.2, 12.65], [5.96, 5.68, 14.08], [7.94, 2.12, 14.76], [4.63, 0.0, 16.2], [5.57, 3.56, 16.2], [7.94, 5.0, 17.64], [5.96, 1.44, 18.32], [4.63, 3.56, 19.76], [8.33, 0.0, 19.76], [5.96, 5.68, 21.2], [7.94, 2.12, 21.88], [4.63, 0.0, 23.32], [5.57, 3.56, 23.32], [7.94, 5.0, 24.77], [5.96, 1.44, 25.44], [4.58, 3.47, 26.87], [8.36, 14.22, 26.89], [5.99, 5.54, 28.23], [7.95, 2.12, 29.02], [4.27, 13.89, 30.26], [5.63, 3.53, 30.53], [8.04, 4.88, 32.1], [8.16, 9.46, 7.4], [3.8, 7.78, 9.52], [5.83, 10.5, 8.99], [8.15, 12.23, 10.34], [5.93, 8.65, 11.29], [4.59, 10.79, 12.65], [8.29, 7.07, 12.65], [5.96, 12.81, 14.08], [7.94, 9.24, 14.76], [4.63, 7.12, 16.2], [5.57, 10.69, 16.2], [7.94, 12.13, 17.64], [5.96, 8.57, 18.32], [4.63, 10.69, 19.76], [8.33, 7.12, 19.76], [5.96, 12.81, 21.2], [7.94, 9.24, 21.88], [4.63, 7.12, 23.32], [5.57, 10.69, 23.32], [7.94, 12.13, 24.77], [5.96, 8.57, 25.44], [4.61, 10.63, 26.95], [8.29, 7.17, 26.84], [6.02, 12.72, 28.34], [8.04, 9.29, 28.97], [4.3, 6.86, 30.02], [6.01, 10.84, 30.74], [8.15, 12.79, 32.21], [4.89, 2.22, 53.11], [3.98, 0.15, 52.67], [7.36, 12.94, 51.1], [5.84, 1.07, 51.14], [4.92, 12.99, 51.07], [8.24, 0.98, 51.08], [8.08, 4.58, 49.07], [7.45, 2.2, 49.13], [4.31, 14.15, 49.03], [5.03, 2.22, 49.13], [1.25, 1.09, 47.08], [8.89, 3.43, 47.08], [8.11, 1.11, 47.08], [5.16, 12.91, 47.08], [5.0, 2.21, 45.06], [4.32, 14.11, 45.11], [7.41, 2.24, 45.04], [8.09, 4.59, 45.08], [7.43, 12.96, 43.07], [5.81, 1.05, 43.07], [5.02, 12.99, 43.07], [8.25, 1.04, 43.07], [8.09, 4.59, 41.05], [7.41, 2.24, 41.1], [4.32, 14.11, 41.02], [5.0, 2.21, 41.07], [1.25, 1.09, 39.06], [8.89, 3.43, 39.05], [8.11, 1.11, 39.05], [5.16, 12.91, 39.06], [4.97, 2.23, 36.96], [4.34, 14.13, 37.09], [7.39, 2.24, 37.02], [8.09, 4.59, 37.07], [7.59, 13.01, 34.76], [5.88, 1.06, 35.01], [5.13, 12.99, 35.11], [8.27, 1.11, 35.07], [4.38, 13.99, 33.08], [4.95, 2.02, 32.95], [1.8, 6.97, 53.11], [0.89, 4.9, 52.67], [4.27, 3.44, 51.1], [2.75, 5.82, 51.14], [1.83, 3.49, 51.07], [5.15, 5.72, 51.08], [4.99, 9.33, 49.07], [4.36, 6.95, 49.13], [1.22, 4.65, 49.03], [1.94, 6.97, 49.13], [7.43, 5.84, 47.08], [5.81, 8.18, 47.08], [5.02, 5.86, 47.08], [2.07, 3.42, 47.08], [1.91, 6.96, 45.06], [1.23, 4.61, 45.11], [4.32, 6.99, 45.04], [5.0, 9.34, 45.08], [4.34, 3.47, 43.07], [2.72, 5.8, 43.07], [1.93, 3.49, 43.07], [5.16, 5.79, 43.07], [5.0, 9.34, 41.05], [4.32, 6.98, 41.1], [1.23, 4.61, 41.02], [1.91, 6.96, 41.07], [7.43, 5.84, 39.06], [5.81, 8.18, 39.05], [5.02, 5.86, 39.05], [2.07, 3.42, 39.06], [2.03, 6.89, 37.2], [1.24, 4.6, 37.05], [4.43, 6.93, 37.01], [4.98, 9.33, 37.06], [4.26, 3.45, 34.98], [2.79, 5.94, 35.05], [1.83, 3.67, 34.9], [5.19, 5.74, 35.06], [1.1, 5.15, 33.07], [1.99, 7.49, 33.32], [7.98, 11.72, 53.11], [7.06, 9.65, 52.67], [1.19, 8.19, 51.1], [8.93, 10.57, 51.14], [8.01, 8.24, 51.07], [2.06, 10.47, 51.08], [1.9, 14.08, 49.07], [1.27, 11.7, 49.13], [7.4, 9.4, 49.03], [8.12, 11.72, 49.13], [4.34, 10.59, 47.08], [2.72, 12.93, 47.08], [1.93, 10.61, 47.08], [8.25, 8.17, 47.08], [8.09, 11.71, 45.06], [7.41, 9.36, 45.11], [1.23, 11.74, 45.04], [1.91, 14.09, 45.08], [1.25, 8.22, 43.07], [8.89, 10.55, 43.07], [8.11, 8.24, 43.07], [2.07, 10.54, 43.07], [1.91, 14.09, 41.05], [1.23, 11.73, 41.1], [7.41, 9.36, 41.02], [8.09, 11.71, 41.07], [4.34, 10.59, 39.06], [2.72, 12.93, 39.05], [1.93, 10.61, 39.05], [8.25, 8.17, 39.06], [8.01, 11.71, 36.74], [7.4, 9.43, 37.13], [1.13, 11.73, 36.98], [1.91, 14.07, 37.06], [1.25, 8.29, 35.47], [8.77, 10.32, 34.82], [8.15, 8.03, 35.4], [1.89, 10.56, 35.01], [8.85, 7.24, 32.83], [8.06, 9.44, 32.41]], "largest_force_eV_per_A": 0.04}, "notes_on_the_results": {"warnings": ["Cu₃TaSe₄'s bare levels, and so the dipole, are those of its partly filled plane, and may be far from a real surface's. So may the line-up, where the crystals hardly bond.", "The joined cell has rearranged, moving an atom of Cu in Cu₃TaSe₄ by 2.6 Å, and another search could end elsewhere.", "Alone, the slab of Cu₃TaSe₄ has rearranged, moving an atom of Cu by 3.8 Å. Its bare levels are that slab's, and the work is measured against it.", "The joined cell is the search's own, and wasn't started again from the lower bare film, so it may not be the lowest. A lower one would have a higher work, and could have another line-up and dipole.", "The comparison with measurements had each search's own bare slabs and joined cell, so it doesn't test a work that is found this way."], "why_null": "Values of interface_dipole_eV that aren't known to be sound are left out."}, "run_times": ["structure search with the learned potential PET-MAD and D3 (232 atoms): 468 s on 16 vCPUs (AMD EPYC).", "r²SCAN+rVV10 potentials and edges of a bulk crystal in our DFT code, 2 runs (8 atoms): 5 to 6 s each on 16 vCPUs (AMD EPYC).", "HSE06 band edges of a bulk crystal in our DFT code, 2 runs (8 atoms): 12 to 19 s each on 16 vCPUs (AMD EPYC).", "r²SCAN+rVV10 relaxation of a slab in our DFT code (232 atoms): 912 s on 60 vCPUs (Intel Xeon).", "r²SCAN+rVV10 single point of a slab in our DFT code, 3 runs (112 to 232 atoms): 62 to 569 s each on 16 vCPUs (AMD EPYC, Intel Xeon).", "r²SCAN+rVV10 relaxation of a slab in our DFT code, 2 runs (112 to 120 atoms): 131 to 370 s each on 16 vCPUs (AMD EPYC, Intel Xeon).", "r²SCAN+rVV10 relaxation of a slab in our DFT code, with no result as it stopped with an error, 2 runs: 372 to 471 s each on 16 vCPUs (Intel Xeon).", "r²SCAN+rVV10 relaxation of the film that starts from the table's slab in our DFT code (120 atoms): 358 s on 16 vCPUs (Intel Xeon).", "r²SCAN+rVV10 single point of the film that starts from the table's slab in our DFT code (120 atoms): 120 s on 16 vCPUs (Intel Xeon).", "HSE06 band edges of AgYTe₂, at listed points and over the zone, in our DFT code (8 atoms): 19 s on 16 vCPUs (AMD EPYC).", "HSE06 band edges of Cu₃TaSe₄, at listed points and over the zone, in our DFT code (8 atoms): 18 s on 16 vCPUs (AMD EPYC)."]}